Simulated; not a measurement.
{"series": "Thermal ALD from Ni(CH2CHCH2)Cp and Si2Cl6 and then H2", "what_changes": "the film or its face", "about": "These values are gathered from the members' own records, and the series may have further members that aren't given here. A pair of members is compared in the methods that have both. The methods disagree on it if two put it in opposite orders, each by more than any stated margin, and it's otherwise too close to tell if one is within that margin. Signs are counted likewise. A percentage is null where the mean size is within the margin. Agreement between methods doesn't show that they're right.", "quantities": [{"quantity": "the lowest temperature at which the precursor by itself goes on depositing its metal, or a carbide, nitride, oxide or phosphide of it, in K", "methods_and_checks": ["Our own mean-field simulations of thermal ALD on one face of the film, every 25 °C from 50 to 650 °C, with rate constants from plane-wave DFT: rev-vdW-DF2's structures and vibrations, and each functional's single points. Doses are 10 Pa of the precursor for 2 s and 100 Pa of each co-reactant for 10 s. optB88-vdW is close kin to rev-vdW-DF2, and RPBE has no dispersion, which can give a molecule a false barrier to landing. The model has only the film's own surface and buries free carbon only where a quantity says so, so it can miss the decomposition that ends a real window. It assumes that by-products never return, so that an uphill cycle can run, that a dose of Si or B limits itself, and that just one layer of a compound film can react in a cycle, and mixes freely. It also assumes that H and a co-reactant's own species don't crowd the precursor's, though in DFT's layers they do. Many windows rest on that, so a note gives rev-vdW-DF2's value with shared crowding where it differs. Each cycle has its own list of steps, whose choice can change a carbon-bearing precursor's growth hundreds of times, and decide whether there is any. A full layer can jam, since a step's products need their whole size in it, which can give a false lack of growth. Growth can be very sensitive to those sizes: making one residue 7% smaller cut one cycle's a hundredfold, and giving fragments that differ only in H their own sizes, in place of one, moved some onsets by over 200 K, in several functionals alike. Growth counts as the film's where it's near its composition, the precursor doesn't go on depositing with its residues, and no one foreign solid stays favoured, with over one atom a nm² of its foreign elements on the face, through all the doses (in unlimited growth, the precursor's) of the last cycle, or of most of the last ones where they swing. One usually is after some dose, so a real film may be impure. Growth doesn't count as self-limited where a longer dose of the precursor, or of a co-reactant with Al or Zn, was found to raise the deposit steeply, to several layers. All four functionals put every checked deposition from a halide, a carbonyl or RuO4 too far uphill, by about half of its enthalpy's mean size, so a lack of growth, or etching, may be false even where they agree. This model missed our pass mark against published processes (70% of each outcome right, and temperatures within 50 K, better than guessing their median and 75% in order). So did an earlier version, whose cases guided its changes. It ran at its own doses, on flat faces, and is fitted to no case, but wasn't built blind to any. Growth counted, self-limited or not, at any temperature that the paper tried, unless one foreign solid stayed favoured. The figures are rev-vdW-DF2's. Its new cases are too few for a pass. Of 6 processes that grew the metal, it grew it in 3, but all of those are just old cases with one more dose. In 6 that grew an oxide or a nitride, it grew no metal, but nothing else either. For 7 precursors, its temperatures of decomposition were a mean 219 K from the published ones (42% of the absolute temperature; +162 K with its sign), or 120 K (23%; +40 K) if their carbon can become graphite, against 85 K for guessing their median. Many of the published ones are only upper bounds, and one is disputed. On the old cases, which are no test of the changes, it grew the metal in 19 of the 24 that did (RPBE in 4, and rev-vdW-DF2 in 2 if every adsorbate crowds every other), and wrongly in 3 of the 11 that didn't. It was off by 78 K (16%; +58 K) in 18 lowest reported temperatures of growth, against 47 K for guessing, and by 267 K (50%; +255 K) in 8 of decomposition, or 126 K (24%; +37 K) with graphite, against 86 K. Temperatures outside 50 to 650 °C count as those ends, and without graphite 9 of the 15 precursors didn't decompose below 650 °C. Most of the processes that grew the metal burn the ligands of Ru, Rh or Ir, and none confirms the model's growth from a chloride, or of a silicide or an aluminide. The model also missed our pass mark on published processes for Co, Cu, Ni, Pt, W and four nitrides, with no silicide or aluminide among them. They were listed beforehand, but the model was then changed after runs on closely related cycles, and a few weren't calculated. In rev-vdW-DF2 it grew the metal in 13 of 15 that did (7 if every adsorbate crowds every other, and 4 in RPBE), though two of those were only a Cu precursor's own decomposition. The count stayed at 13 until more of nitrogen's steps were added, which made it 14, but that came after these results had been seen, so the gain is no test. It grew the metal in just 2 of 12 more that had been set aside as poorer tests. It grew a conducting nitride in 2 of 10 that did, and only from 450 °C. Of 28 that gave an oxide, another nitride or nothing, it wrongly grew the conductor in 11 (4 with that crowding), and nothing in 14. With O₂ or O₃ as the only co-reactant, all 12 processes of Co, Cu, Ni and W really gave oxides, but it gave the metal in 7. It was off by a mean 122 K (23% of the absolute temperature; +89 K with its sign) in 11 lowest reported temperatures of growth, most of all on the nitrides, against 79 K for guessing their median. In 11 temperatures of decomposition, many only bounds and none on Cu or Ni, it was off by 264 K (51%; +264 K), or 135 K (26%; +84 K) with graphite, against 66 K. Those figures count as 650 °C the 2 that didn't grow below that, and the 7 that didn't decompose (1 with graphite)."], "members": [{"member": "NiSi(010)", "note": "With shared crowding, 598 K. Any metal from the precursor by itself grows at this compound face's rates, though it would soon cover the face, so such growth may be false. As the precursor lands, a ligand already lets go of much of its hold on the metal, so its binding includes that, and its first barriers aren't those of the whole molecule. Whether a search finds such a form is partly chance, and can make similar precursors' binding differ by over 2 eV. The precursor's carbon has no sink in the model's main runs, so any that stays shuts the face, and limits the growth by assumption. A lack of deposition by the precursor alone, or a window's upper end, is therefore no sign that it's stable. In the other limit, if its carbon can also become graphite with no barrier, which may be too easy, the precursor alone first goes on depositing at 175 °C in rev-vdW-DF2. Only bare C atoms and chains become graphite, so any other fragments can jam the face, and delay that by over 100 K. Near or below the simulated amounts of Ni*, DFT's layers rebuild the face or react, so their saturation is unsure, and a real face may go on reacting.", "rev-vdW-DF2": 798.0, "r²SCAN+rVV10": 873.0, "optB88-vdW": 773.0, "RPBE": 548.0}, {"member": "NiSi(111)", "note": "No temperature can be given in rev-vdW-DF2, r²SCAN+rVV10, optB88-vdW and RPBE. The precursor's carbon has no sink in the model's main runs, so any that stays shuts the face, and limits the growth by assumption. A lack of deposition by the precursor alone, or a window's upper end, is therefore no sign that it's stable. In the other limit, if its carbon can also become graphite with no barrier, which may be too easy, the precursor alone still stops up to 650 °C in rev-vdW-DF2. Other residues, or fragments that don't reach bare C, can still shut the face, so that is no sign of stability either."}, {"member": "NiSi₂(111)", "note": "No temperature can be given in RPBE. With shared crowding, 823 K. Any metal from the precursor by itself grows at this compound face's rates, though it would soon cover the face, so such growth may be false. The precursor's carbon has no sink in the model's main runs, so any that stays shuts the face, and limits the growth by assumption. A lack of deposition by the precursor alone, or a window's upper end, is therefore no sign that it's stable. In the other limit, if its carbon can also become graphite with no barrier, which may be too easy, the precursor alone first goes on depositing at 550 °C in rev-vdW-DF2. Only bare C atoms and chains become graphite, so any other fragments can jam the face, and delay that by over 100 K. Near or below the simulated amounts of Ni*, DFT's layers rebuild the face or react, so their saturation is unsure, and a real face may go on reacting.", "rev-vdW-DF2": 873.0, "r²SCAN+rVV10": 898.0, "optB88-vdW": 873.0}, {"member": "δ-Ni₂Si(100)", "note": "No temperature can be given in rev-vdW-DF2, optB88-vdW and RPBE. With shared crowding, 673 K. Any metal from the precursor by itself grows at this compound face's rates, though it would soon cover the face, so such growth may be false. As the precursor lands, a ligand already lets go of much of its hold on the metal, so its binding includes that, and its first barriers aren't those of the whole molecule. Whether a search finds such a form is partly chance, and can make similar precursors' binding differ by over 2 eV. The precursor's carbon has no sink in the model's main runs, so any that stays shuts the face, and limits the growth by assumption. A lack of deposition by the precursor alone, or a window's upper end, is therefore no sign that it's stable. In the other limit, if its carbon can also become graphite with no barrier, which may be too easy, the precursor alone first goes on depositing at 475 °C in rev-vdW-DF2. Only bare C atoms and chains become graphite, so any other fragments can jam the face, and delay that by over 100 K.", "r²SCAN+rVV10": 873.0}], "agreement": {"margin": 25.0, "all methods but RPBE": {"on_each_member's_sign": {"agree": 2, "disagree": 0}, "on_each_pair's_order": {"agree": 0, "disagree": 0, "too_close_to_tell": 1}}, "all methods": {"on_each_member's_sign": {"agree": 2, "disagree": 0}, "on_each_pair's_order": {"agree": 0, "disagree": 0, "too_close_to_tell": 1}}, "rev-vdW-DF2 against r²SCAN+rVV10": {"on_each_member's_sign": {"agree": 2, "disagree": 0}, "on_each_pair's_order": {"agree": 0, "disagree": 0, "too_close_to_tell": 1}, "mean_difference": -50.0, "mean_absolute_difference_as_percent_of_the_mean_size": 5.6, "mean_absolute_difference_in_changes_between_members_as_percent_of_their_mean_size": null}, "optB88-vdW against r²SCAN+rVV10": {"on_each_member's_sign": {"agree": 2, "disagree": 0}, "on_each_pair's_order": {"agree": 0, "disagree": 0, "too_close_to_tell": 1}, "mean_difference": -62.5, "mean_absolute_difference_as_percent_of_the_mean_size": 7.1, "mean_absolute_difference_in_changes_between_members_as_percent_of_their_mean_size": null}}}, {"quantity": "the lowest temperature at which one dose of the precursor by itself leaves a C atom a nm² in broken ligands, in K", "methods_and_checks": ["Our own mean-field simulations of thermal ALD on one face of the film, every 25 °C from 50 to 650 °C, with rate constants from plane-wave DFT: rev-vdW-DF2's structures and vibrations, and each functional's single points. Doses are 10 Pa of the precursor for 2 s and 100 Pa of each co-reactant for 10 s. optB88-vdW is close kin to rev-vdW-DF2, and RPBE has no dispersion, which can give a molecule a false barrier to landing. The model has only the film's own surface and buries free carbon only where a quantity says so, so it can miss the decomposition that ends a real window. It assumes that by-products never return, so that an uphill cycle can run, that a dose of Si or B limits itself, and that just one layer of a compound film can react in a cycle, and mixes freely. It also assumes that H and a co-reactant's own species don't crowd the precursor's, though in DFT's layers they do. Many windows rest on that, so a note gives rev-vdW-DF2's value with shared crowding where it differs. Each cycle has its own list of steps, whose choice can change a carbon-bearing precursor's growth hundreds of times, and decide whether there is any. A full layer can jam, since a step's products need their whole size in it, which can give a false lack of growth. Growth can be very sensitive to those sizes: making one residue 7% smaller cut one cycle's a hundredfold, and giving fragments that differ only in H their own sizes, in place of one, moved some onsets by over 200 K, in several functionals alike. Growth counts as the film's where it's near its composition, the precursor doesn't go on depositing with its residues, and no one foreign solid stays favoured, with over one atom a nm² of its foreign elements on the face, through all the doses (in unlimited growth, the precursor's) of the last cycle, or of most of the last ones where they swing. One usually is after some dose, so a real film may be impure. Growth doesn't count as self-limited where a longer dose of the precursor, or of a co-reactant with Al or Zn, was found to raise the deposit steeply, to several layers. All four functionals put every checked deposition from a halide, a carbonyl or RuO4 too far uphill, by about half of its enthalpy's mean size, so a lack of growth, or etching, may be false even where they agree. This model missed our pass mark against published processes (70% of each outcome right, and temperatures within 50 K, better than guessing their median and 75% in order). So did an earlier version, whose cases guided its changes. It ran at its own doses, on flat faces, and is fitted to no case, but wasn't built blind to any. Growth counted, self-limited or not, at any temperature that the paper tried, unless one foreign solid stayed favoured. The figures are rev-vdW-DF2's. Its new cases are too few for a pass. Of 6 processes that grew the metal, it grew it in 3, but all of those are just old cases with one more dose. In 6 that grew an oxide or a nitride, it grew no metal, but nothing else either. For 7 precursors, its temperatures of decomposition were a mean 219 K from the published ones (42% of the absolute temperature; +162 K with its sign), or 120 K (23%; +40 K) if their carbon can become graphite, against 85 K for guessing their median. Many of the published ones are only upper bounds, and one is disputed. On the old cases, which are no test of the changes, it grew the metal in 19 of the 24 that did (RPBE in 4, and rev-vdW-DF2 in 2 if every adsorbate crowds every other), and wrongly in 3 of the 11 that didn't. It was off by 78 K (16%; +58 K) in 18 lowest reported temperatures of growth, against 47 K for guessing, and by 267 K (50%; +255 K) in 8 of decomposition, or 126 K (24%; +37 K) with graphite, against 86 K. Temperatures outside 50 to 650 °C count as those ends, and without graphite 9 of the 15 precursors didn't decompose below 650 °C. Most of the processes that grew the metal burn the ligands of Ru, Rh or Ir, and none confirms the model's growth from a chloride, or of a silicide or an aluminide. The model also missed our pass mark on published processes for Co, Cu, Ni, Pt, W and four nitrides, with no silicide or aluminide among them. They were listed beforehand, but the model was then changed after runs on closely related cycles, and a few weren't calculated. In rev-vdW-DF2 it grew the metal in 13 of 15 that did (7 if every adsorbate crowds every other, and 4 in RPBE), though two of those were only a Cu precursor's own decomposition. The count stayed at 13 until more of nitrogen's steps were added, which made it 14, but that came after these results had been seen, so the gain is no test. It grew the metal in just 2 of 12 more that had been set aside as poorer tests. It grew a conducting nitride in 2 of 10 that did, and only from 450 °C. Of 28 that gave an oxide, another nitride or nothing, it wrongly grew the conductor in 11 (4 with that crowding), and nothing in 14. With O₂ or O₃ as the only co-reactant, all 12 processes of Co, Cu, Ni and W really gave oxides, but it gave the metal in 7. It was off by a mean 122 K (23% of the absolute temperature; +89 K with its sign) in 11 lowest reported temperatures of growth, most of all on the nitrides, against 79 K for guessing their median. In 11 temperatures of decomposition, many only bounds and none on Cu or Ni, it was off by 264 K (51%; +264 K), or 135 K (26%; +84 K) with graphite, against 66 K. Those figures count as 650 °C the 2 that didn't grow below that, and the 7 that didn't decompose (1 with graphite)."], "members": [{"member": "NiSi(010)", "note": "Perhaps lower in rev-vdW-DF2, r²SCAN+rVV10, optB88-vdW and RPBE. With shared crowding, 348 K. Any metal from the precursor by itself grows at this compound face's rates, though it would soon cover the face, so such growth may be false. As the precursor lands, a ligand already lets go of much of its hold on the metal, so its binding includes that, and its first barriers aren't those of the whole molecule. Whether a search finds such a form is partly chance, and can make similar precursors' binding differ by over 2 eV. The precursor's carbon has no sink in the model's main runs, so any that stays shuts the face, and limits the growth by assumption. A lack of deposition by the precursor alone, or a window's upper end, is therefore no sign that it's stable. In the other limit, if its carbon can also become graphite with no barrier, which may be too easy, the precursor alone first goes on depositing at 175 °C in rev-vdW-DF2. Only bare C atoms and chains become graphite, so any other fragments can jam the face, and delay that by over 100 K. Near or below the simulated amounts of Ni*, DFT's layers rebuild the face or react, so their saturation is unsure, and a real face may go on reacting.", "rev-vdW-DF2": 323.0, "r²SCAN+rVV10": 323.0, "optB88-vdW": 323.0, "RPBE": 323.0}, {"member": "NiSi(111)", "note": "Perhaps lower in rev-vdW-DF2, r²SCAN+rVV10 and optB88-vdW. With shared crowding, 473 K. The precursor's carbon has no sink in the model's main runs, so any that stays shuts the face, and limits the growth by assumption. A lack of deposition by the precursor alone, or a window's upper end, is therefore no sign that it's stable. In the other limit, if its carbon can also become graphite with no barrier, which may be too easy, the precursor alone still stops up to 650 °C in rev-vdW-DF2. Other residues, or fragments that don't reach bare C, can still shut the face, so that is no sign of stability either.", "rev-vdW-DF2": 323.0, "r²SCAN+rVV10": 323.0, "optB88-vdW": 323.0, "RPBE": 448.0}, {"member": "NiSi₂(111)", "note": "Perhaps lower in rev-vdW-DF2, r²SCAN+rVV10, optB88-vdW and RPBE. With shared crowding, 448 K. Any metal from the precursor by itself grows at this compound face's rates, though it would soon cover the face, so such growth may be false. The precursor's carbon has no sink in the model's main runs, so any that stays shuts the face, and limits the growth by assumption. A lack of deposition by the precursor alone, or a window's upper end, is therefore no sign that it's stable. In the other limit, if its carbon can also become graphite with no barrier, which may be too easy, the precursor alone first goes on depositing at 550 °C in rev-vdW-DF2. Only bare C atoms and chains become graphite, so any other fragments can jam the face, and delay that by over 100 K. Near or below the simulated amounts of Ni*, DFT's layers rebuild the face or react, so their saturation is unsure, and a real face may go on reacting.", "rev-vdW-DF2": 323.0, "r²SCAN+rVV10": 323.0, "optB88-vdW": 323.0, "RPBE": 323.0}, {"member": "δ-Ni₂Si(100)", "note": "Perhaps lower in rev-vdW-DF2, r²SCAN+rVV10, optB88-vdW and RPBE. Any metal from the precursor by itself grows at this compound face's rates, though it would soon cover the face, so such growth may be false. As the precursor lands, a ligand already lets go of much of its hold on the metal, so its binding includes that, and its first barriers aren't those of the whole molecule. Whether a search finds such a form is partly chance, and can make similar precursors' binding differ by over 2 eV. The precursor's carbon has no sink in the model's main runs, so any that stays shuts the face, and limits the growth by assumption. A lack of deposition by the precursor alone, or a window's upper end, is therefore no sign that it's stable. In the other limit, if its carbon can also become graphite with no barrier, which may be too easy, the precursor alone first goes on depositing at 475 °C in rev-vdW-DF2. Only bare C atoms and chains become graphite, so any other fragments can jam the face, and delay that by over 100 K.", "rev-vdW-DF2": 323.0, "r²SCAN+rVV10": 323.0, "optB88-vdW": 323.0, "RPBE": 323.0}], "agreement": {"margin": 25.0, "all methods but RPBE": {"on_each_member's_sign": {"agree": 4, "disagree": 0}, "on_each_pair's_order": {"agree": 0, "disagree": 0, "too_close_to_tell": 6}}, "all methods": {"on_each_member's_sign": {"agree": 4, "disagree": 0}, "on_each_pair's_order": {"agree": 0, "disagree": 0, "too_close_to_tell": 6}}, "r²SCAN+rVV10 against rev-vdW-DF2": {"on_each_member's_sign": {"agree": 4, "disagree": 0}, "on_each_pair's_order": {"agree": 0, "disagree": 0, "too_close_to_tell": 6}, "mean_difference": 0.0, "mean_absolute_difference_as_percent_of_the_mean_size": 0.0, "mean_absolute_difference_in_changes_between_members_as_percent_of_their_mean_size": null}, "optB88-vdW against rev-vdW-DF2": {"on_each_member's_sign": {"agree": 4, "disagree": 0}, "on_each_pair's_order": {"agree": 0, "disagree": 0, "too_close_to_tell": 6}, "mean_difference": 0.0, "mean_absolute_difference_as_percent_of_the_mean_size": 0.0, "mean_absolute_difference_in_changes_between_members_as_percent_of_their_mean_size": null}, "RPBE against rev-vdW-DF2": {"on_each_member's_sign": {"agree": 4, "disagree": 0}, "on_each_pair's_order": {"agree": 0, "disagree": 0, "too_close_to_tell": 6}, "mean_difference": 31.2, "mean_absolute_difference_as_percent_of_the_mean_size": 9.7, "mean_absolute_difference_in_changes_between_members_as_percent_of_their_mean_size": null}}}, {"quantity": "the lowest temperature at which the precursor by itself goes on depositing if its carbon can also become graphite with no barrier, in K", "methods_and_checks": ["Our own mean-field simulations of thermal ALD on one face of the film, every 25 °C from 50 to 650 °C, with rate constants from plane-wave DFT: rev-vdW-DF2's structures and vibrations, and each functional's single points. Doses are 10 Pa of the precursor for 2 s and 100 Pa of each co-reactant for 10 s. optB88-vdW is close kin to rev-vdW-DF2, and RPBE has no dispersion, which can give a molecule a false barrier to landing. The model has only the film's own surface and buries free carbon only where a quantity says so, so it can miss the decomposition that ends a real window. It assumes that by-products never return, so that an uphill cycle can run, that a dose of Si or B limits itself, and that just one layer of a compound film can react in a cycle, and mixes freely. It also assumes that H and a co-reactant's own species don't crowd the precursor's, though in DFT's layers they do. Many windows rest on that, so a note gives rev-vdW-DF2's value with shared crowding where it differs. Each cycle has its own list of steps, whose choice can change a carbon-bearing precursor's growth hundreds of times, and decide whether there is any. A full layer can jam, since a step's products need their whole size in it, which can give a false lack of growth. Growth can be very sensitive to those sizes: making one residue 7% smaller cut one cycle's a hundredfold, and giving fragments that differ only in H their own sizes, in place of one, moved some onsets by over 200 K, in several functionals alike. Growth counts as the film's where it's near its composition, the precursor doesn't go on depositing with its residues, and no one foreign solid stays favoured, with over one atom a nm² of its foreign elements on the face, through all the doses (in unlimited growth, the precursor's) of the last cycle, or of most of the last ones where they swing. One usually is after some dose, so a real film may be impure. Growth doesn't count as self-limited where a longer dose of the precursor, or of a co-reactant with Al or Zn, was found to raise the deposit steeply, to several layers. All four functionals put every checked deposition from a halide, a carbonyl or RuO4 too far uphill, by about half of its enthalpy's mean size, so a lack of growth, or etching, may be false even where they agree. This model missed our pass mark against published processes (70% of each outcome right, and temperatures within 50 K, better than guessing their median and 75% in order). So did an earlier version, whose cases guided its changes. It ran at its own doses, on flat faces, and is fitted to no case, but wasn't built blind to any. Growth counted, self-limited or not, at any temperature that the paper tried, unless one foreign solid stayed favoured. The figures are rev-vdW-DF2's. Its new cases are too few for a pass. Of 6 processes that grew the metal, it grew it in 3, but all of those are just old cases with one more dose. In 6 that grew an oxide or a nitride, it grew no metal, but nothing else either. For 7 precursors, its temperatures of decomposition were a mean 219 K from the published ones (42% of the absolute temperature; +162 K with its sign), or 120 K (23%; +40 K) if their carbon can become graphite, against 85 K for guessing their median. Many of the published ones are only upper bounds, and one is disputed. On the old cases, which are no test of the changes, it grew the metal in 19 of the 24 that did (RPBE in 4, and rev-vdW-DF2 in 2 if every adsorbate crowds every other), and wrongly in 3 of the 11 that didn't. It was off by 78 K (16%; +58 K) in 18 lowest reported temperatures of growth, against 47 K for guessing, and by 267 K (50%; +255 K) in 8 of decomposition, or 126 K (24%; +37 K) with graphite, against 86 K. Temperatures outside 50 to 650 °C count as those ends, and without graphite 9 of the 15 precursors didn't decompose below 650 °C. Most of the processes that grew the metal burn the ligands of Ru, Rh or Ir, and none confirms the model's growth from a chloride, or of a silicide or an aluminide. The model also missed our pass mark on published processes for Co, Cu, Ni, Pt, W and four nitrides, with no silicide or aluminide among them. They were listed beforehand, but the model was then changed after runs on closely related cycles, and a few weren't calculated. In rev-vdW-DF2 it grew the metal in 13 of 15 that did (7 if every adsorbate crowds every other, and 4 in RPBE), though two of those were only a Cu precursor's own decomposition. The count stayed at 13 until more of nitrogen's steps were added, which made it 14, but that came after these results had been seen, so the gain is no test. It grew the metal in just 2 of 12 more that had been set aside as poorer tests. It grew a conducting nitride in 2 of 10 that did, and only from 450 °C. Of 28 that gave an oxide, another nitride or nothing, it wrongly grew the conductor in 11 (4 with that crowding), and nothing in 14. With O₂ or O₃ as the only co-reactant, all 12 processes of Co, Cu, Ni and W really gave oxides, but it gave the metal in 7. It was off by a mean 122 K (23% of the absolute temperature; +89 K with its sign) in 11 lowest reported temperatures of growth, most of all on the nitrides, against 79 K for guessing their median. In 11 temperatures of decomposition, many only bounds and none on Cu or Ni, it was off by 264 K (51%; +264 K), or 135 K (26%; +84 K) with graphite, against 66 K. Those figures count as 650 °C the 2 that didn't grow below that, and the 7 that didn't decompose (1 with graphite)."], "members": [{"member": "NiSi(010)", "note": "With shared crowding, 523 K. Any metal from the precursor by itself grows at this compound face's rates, though it would soon cover the face, so such growth may be false. As the precursor lands, a ligand already lets go of much of its hold on the metal, so its binding includes that, and its first barriers aren't those of the whole molecule. Whether a search finds such a form is partly chance, and can make similar precursors' binding differ by over 2 eV. The precursor's carbon has no sink in the model's main runs, so any that stays shuts the face, and limits the growth by assumption. A lack of deposition by the precursor alone, or a window's upper end, is therefore no sign that it's stable. In the other limit, if its carbon can also become graphite with no barrier, which may be too easy, the precursor alone first goes on depositing at 175 °C in rev-vdW-DF2. Only bare C atoms and chains become graphite, so any other fragments can jam the face, and delay that by over 100 K. Near or below the simulated amounts of Ni*, DFT's layers rebuild the face or react, so their saturation is unsure, and a real face may go on reacting.", "rev-vdW-DF2": 448.0, "r²SCAN+rVV10": 473.0, "optB88-vdW": 473.0, "RPBE": 498.0}, {"member": "NiSi(111)", "note": "No temperature can be given in rev-vdW-DF2, r²SCAN+rVV10 and optB88-vdW. With shared crowding, 923 K. The precursor's carbon has no sink in the model's main runs, so any that stays shuts the face, and limits the growth by assumption. A lack of deposition by the precursor alone, or a window's upper end, is therefore no sign that it's stable. In the other limit, if its carbon can also become graphite with no barrier, which may be too easy, the precursor alone still stops up to 650 °C in rev-vdW-DF2. Other residues, or fragments that don't reach bare C, can still shut the face, so that is no sign of stability either.", "RPBE": 923.0}, {"member": "NiSi₂(111)", "note": "No temperature can be given in RPBE. Any metal from the precursor by itself grows at this compound face's rates, though it would soon cover the face, so such growth may be false. The precursor's carbon has no sink in the model's main runs, so any that stays shuts the face, and limits the growth by assumption. A lack of deposition by the precursor alone, or a window's upper end, is therefore no sign that it's stable. In the other limit, if its carbon can also become graphite with no barrier, which may be too easy, the precursor alone first goes on depositing at 550 °C in rev-vdW-DF2. Only bare C atoms and chains become graphite, so any other fragments can jam the face, and delay that by over 100 K. Near or below the simulated amounts of Ni*, DFT's layers rebuild the face or react, so their saturation is unsure, and a real face may go on reacting.", "rev-vdW-DF2": 823.0, "r²SCAN+rVV10": 873.0, "optB88-vdW": 848.0}, {"member": "δ-Ni₂Si(100)", "note": "With shared crowding, 673 K. Any metal from the precursor by itself grows at this compound face's rates, though it would soon cover the face, so such growth may be false. As the precursor lands, a ligand already lets go of much of its hold on the metal, so its binding includes that, and its first barriers aren't those of the whole molecule. Whether a search finds such a form is partly chance, and can make similar precursors' binding differ by over 2 eV. The precursor's carbon has no sink in the model's main runs, so any that stays shuts the face, and limits the growth by assumption. A lack of deposition by the precursor alone, or a window's upper end, is therefore no sign that it's stable. In the other limit, if its carbon can also become graphite with no barrier, which may be too easy, the precursor alone first goes on depositing at 475 °C in rev-vdW-DF2. Only bare C atoms and chains become graphite, so any other fragments can jam the face, and delay that by over 100 K.", "rev-vdW-DF2": 748.0, "r²SCAN+rVV10": 773.0, "optB88-vdW": 748.0, "RPBE": 748.0}], "agreement": {"margin": 25.0, "all methods but RPBE": {"on_each_member's_sign": {"agree": 3, "disagree": 0}, "on_each_pair's_order": {"agree": 3, "disagree": 0}}, "all methods": {"on_each_member's_sign": {"agree": 3, "disagree": 0}, "on_each_pair's_order": {"agree": 3, "disagree": 0}}, "r²SCAN+rVV10 against rev-vdW-DF2": {"on_each_member's_sign": {"agree": 3, "disagree": 0}, "on_each_pair's_order": {"agree": 3, "disagree": 0}, "mean_difference": 33.3, "mean_absolute_difference_as_percent_of_the_mean_size": 5.0, "mean_absolute_difference_in_changes_between_members_as_percent_of_their_mean_size": 6.7}, "optB88-vdW against rev-vdW-DF2": {"on_each_member's_sign": {"agree": 3, "disagree": 0}, "on_each_pair's_order": {"agree": 3, "disagree": 0}, "mean_difference": 16.7, "mean_absolute_difference_as_percent_of_the_mean_size": 2.5, "mean_absolute_difference_in_changes_between_members_as_percent_of_their_mean_size": 6.7}, "RPBE against rev-vdW-DF2": {"on_each_member's_sign": {"agree": 2, "disagree": 0}, "on_each_pair's_order": {"agree": 1, "disagree": 0}, "mean_difference": 25.0, "mean_absolute_difference_as_percent_of_the_mean_size": 4.2, "mean_absolute_difference_in_changes_between_members_as_percent_of_their_mean_size": 16.7}}}, {"quantity": "the width of the film's window of self-limited growth up to 400 °C, in K (25 for each temperature in it)", "methods_and_checks": ["Our own mean-field simulations of thermal ALD on one face of the film, every 25 °C from 50 to 650 °C, with rate constants from plane-wave DFT: rev-vdW-DF2's structures and vibrations, and each functional's single points. Doses are 10 Pa of the precursor for 2 s and 100 Pa of each co-reactant for 10 s. optB88-vdW is close kin to rev-vdW-DF2, and RPBE has no dispersion, which can give a molecule a false barrier to landing. The model has only the film's own surface and buries free carbon only where a quantity says so, so it can miss the decomposition that ends a real window. It assumes that by-products never return, so that an uphill cycle can run, that a dose of Si or B limits itself, and that just one layer of a compound film can react in a cycle, and mixes freely. It also assumes that H and a co-reactant's own species don't crowd the precursor's, though in DFT's layers they do. Many windows rest on that, so a note gives rev-vdW-DF2's value with shared crowding where it differs. Each cycle has its own list of steps, whose choice can change a carbon-bearing precursor's growth hundreds of times, and decide whether there is any. A full layer can jam, since a step's products need their whole size in it, which can give a false lack of growth. Growth can be very sensitive to those sizes: making one residue 7% smaller cut one cycle's a hundredfold, and giving fragments that differ only in H their own sizes, in place of one, moved some onsets by over 200 K, in several functionals alike. Growth counts as the film's where it's near its composition, the precursor doesn't go on depositing with its residues, and no one foreign solid stays favoured, with over one atom a nm² of its foreign elements on the face, through all the doses (in unlimited growth, the precursor's) of the last cycle, or of most of the last ones where they swing. One usually is after some dose, so a real film may be impure. Growth doesn't count as self-limited where a longer dose of the precursor, or of a co-reactant with Al or Zn, was found to raise the deposit steeply, to several layers. All four functionals put every checked deposition from a halide, a carbonyl or RuO4 too far uphill, by about half of its enthalpy's mean size, so a lack of growth, or etching, may be false even where they agree. This model missed our pass mark against published processes (70% of each outcome right, and temperatures within 50 K, better than guessing their median and 75% in order). So did an earlier version, whose cases guided its changes. It ran at its own doses, on flat faces, and is fitted to no case, but wasn't built blind to any. Growth counted, self-limited or not, at any temperature that the paper tried, unless one foreign solid stayed favoured. The figures are rev-vdW-DF2's. Its new cases are too few for a pass. Of 6 processes that grew the metal, it grew it in 3, but all of those are just old cases with one more dose. In 6 that grew an oxide or a nitride, it grew no metal, but nothing else either. For 7 precursors, its temperatures of decomposition were a mean 219 K from the published ones (42% of the absolute temperature; +162 K with its sign), or 120 K (23%; +40 K) if their carbon can become graphite, against 85 K for guessing their median. Many of the published ones are only upper bounds, and one is disputed. On the old cases, which are no test of the changes, it grew the metal in 19 of the 24 that did (RPBE in 4, and rev-vdW-DF2 in 2 if every adsorbate crowds every other), and wrongly in 3 of the 11 that didn't. It was off by 78 K (16%; +58 K) in 18 lowest reported temperatures of growth, against 47 K for guessing, and by 267 K (50%; +255 K) in 8 of decomposition, or 126 K (24%; +37 K) with graphite, against 86 K. Temperatures outside 50 to 650 °C count as those ends, and without graphite 9 of the 15 precursors didn't decompose below 650 °C. Most of the processes that grew the metal burn the ligands of Ru, Rh or Ir, and none confirms the model's growth from a chloride, or of a silicide or an aluminide. The model also missed our pass mark on published processes for Co, Cu, Ni, Pt, W and four nitrides, with no silicide or aluminide among them. They were listed beforehand, but the model was then changed after runs on closely related cycles, and a few weren't calculated. In rev-vdW-DF2 it grew the metal in 13 of 15 that did (7 if every adsorbate crowds every other, and 4 in RPBE), though two of those were only a Cu precursor's own decomposition. The count stayed at 13 until more of nitrogen's steps were added, which made it 14, but that came after these results had been seen, so the gain is no test. It grew the metal in just 2 of 12 more that had been set aside as poorer tests. It grew a conducting nitride in 2 of 10 that did, and only from 450 °C. Of 28 that gave an oxide, another nitride or nothing, it wrongly grew the conductor in 11 (4 with that crowding), and nothing in 14. With O₂ or O₃ as the only co-reactant, all 12 processes of Co, Cu, Ni and W really gave oxides, but it gave the metal in 7. It was off by a mean 122 K (23% of the absolute temperature; +89 K with its sign) in 11 lowest reported temperatures of growth, most of all on the nitrides, against 79 K for guessing their median. In 11 temperatures of decomposition, many only bounds and none on Cu or Ni, it was off by 264 K (51%; +264 K), or 135 K (26%; +84 K) with graphite, against 66 K. Those figures count as 650 °C the 2 that didn't grow below that, and the 7 that didn't decompose (1 with graphite)."], "members": [{"member": "NiSi(010)", "note": "Any metal from the precursor by itself grows at this compound face's rates, though it would soon cover the face, so such growth may be false. As the precursor lands, a ligand already lets go of much of its hold on the metal, so its binding includes that, and its first barriers aren't those of the whole molecule. Whether a search finds such a form is partly chance, and can make similar precursors' binding differ by over 2 eV. The precursor's carbon has no sink in the model's main runs, so any that stays shuts the face, and limits the growth by assumption. A lack of deposition by the precursor alone, or a window's upper end, is therefore no sign that it's stable. In the other limit, if its carbon can also become graphite with no barrier, which may be too easy, the precursor alone first goes on depositing at 175 °C in rev-vdW-DF2. Only bare C atoms and chains become graphite, so any other fragments can jam the face, and delay that by over 100 K. Growth counts as self-limited at 500 to 575 °C in r²SCAN+rVV10; 500 °C in optB88-vdW, though it's unlimited at a lower temperature. Only thresholds tell the two apart, so it may still rise in step with the dose. Growth counts as self-limited at 350 °C in optB88-vdW, but may not be saturated, since at up to 100 K less the deposit rises steeply with a longer dose. Near or below the simulated amounts of Ni*, DFT's layers rebuild the face or react, so their saturation is unsure, and a real face may go on reacting.", "rev-vdW-DF2": 0.0, "r²SCAN+rVV10": 0.0, "optB88-vdW": 0.0, "RPBE": 0.0}, {"member": "NiSi(111)", "note": "The precursor's carbon has no sink in the model's main runs, so any that stays shuts the face, and limits the growth by assumption. A lack of deposition by the precursor alone, or a window's upper end, is therefore no sign that it's stable. In the other limit, if its carbon can also become graphite with no barrier, which may be too easy, the precursor alone still stops up to 650 °C in rev-vdW-DF2. Other residues, or fragments that don't reach bare C, can still shut the face, so that is no sign of stability either. ", "rev-vdW-DF2": 0.0, "r²SCAN+rVV10": 0.0, "optB88-vdW": 0.0, "RPBE": 0.0}, {"member": "NiSi₂(111)", "note": "Any metal from the precursor by itself grows at this compound face's rates, though it would soon cover the face, so such growth may be false. The precursor's carbon has no sink in the model's main runs, so any that stays shuts the face, and limits the growth by assumption. A lack of deposition by the precursor alone, or a window's upper end, is therefore no sign that it's stable. In the other limit, if its carbon can also become graphite with no barrier, which may be too easy, the precursor alone first goes on depositing at 550 °C in rev-vdW-DF2. Only bare C atoms and chains become graphite, so any other fragments can jam the face, and delay that by over 100 K. Near or below the simulated amounts of Ni*, DFT's layers rebuild the face or react, so their saturation is unsure, and a real face may go on reacting.", "rev-vdW-DF2": 0.0, "r²SCAN+rVV10": 0.0, "optB88-vdW": 0.0, "RPBE": 0.0}, {"member": "δ-Ni₂Si(100)", "note": "With shared crowding, 0 K. At 275 °C rev-vdW-DF2 favours solid C after Ni(CH2CHCH2)Cp, by 1.60 eV an atom; and C after Si2Cl6, by 1.66 eV an atom. The model keeps such atoms on top, for another dose to remove, so a real film may be less pure, or that solid. Any metal from the precursor by itself grows at this compound face's rates, though it would soon cover the face, so such growth may be false. As the precursor lands, a ligand already lets go of much of its hold on the metal, so its binding includes that, and its first barriers aren't those of the whole molecule. Whether a search finds such a form is partly chance, and can make similar precursors' binding differ by over 2 eV. The precursor's carbon has no sink in the model's main runs, so any that stays shuts the face, and limits the growth by assumption. A lack of deposition by the precursor alone, or a window's upper end, is therefore no sign that it's stable. In the other limit, if its carbon can also become graphite with no barrier, which may be too easy, the precursor alone first goes on depositing at 475 °C in rev-vdW-DF2. Only bare C atoms and chains become graphite, so any other fragments can jam the face, and delay that by over 100 K. In rev-vdW-DF2 at 150 to 400 °C a dose converts or removes nearly all of the main solid in the one layer within reach, so with a deeper reach it might go on.", "rev-vdW-DF2": 300.0, "r²SCAN+rVV10": 200.0, "optB88-vdW": 275.0, "RPBE": 0.0}], "agreement": {"margin": 25.0, "all methods but RPBE": {"on_each_member's_sign": {"agree": 1, "disagree": 0, "too_close_to_tell": 3}, "on_each_pair's_order": {"agree": 3, "disagree": 0, "too_close_to_tell": 3}}, "all methods": {"on_each_member's_sign": {"agree": 0, "disagree": 0, "too_close_to_tell": 4}, "on_each_pair's_order": {"agree": 0, "disagree": 0, "too_close_to_tell": 6}}, "r²SCAN+rVV10 against rev-vdW-DF2": {"on_each_member's_sign": {"agree": 1, "disagree": 0, "too_close_to_tell": 3}, "on_each_pair's_order": {"agree": 3, "disagree": 0, "too_close_to_tell": 3}, "mean_difference": -25.0, "mean_absolute_difference_as_percent_of_the_mean_size": 33.3, "mean_absolute_difference_in_changes_between_members_as_percent_of_their_mean_size": 33.3}, "optB88-vdW against rev-vdW-DF2": {"on_each_member's_sign": {"agree": 1, "disagree": 0, "too_close_to_tell": 3}, "on_each_pair's_order": {"agree": 3, "disagree": 0, "too_close_to_tell": 3}, "mean_difference": -6.25, "mean_absolute_difference_as_percent_of_the_mean_size": 8.3, "mean_absolute_difference_in_changes_between_members_as_percent_of_their_mean_size": 8.3}, "RPBE against rev-vdW-DF2": {"on_each_member's_sign": {"agree": 0, "disagree": 0, "too_close_to_tell": 4}, "on_each_pair's_order": {"agree": 0, "disagree": 0, "too_close_to_tell": 6}, "mean_difference": -75.0, "mean_absolute_difference_as_percent_of_the_mean_size": 100.0, "mean_absolute_difference_in_changes_between_members_as_percent_of_their_mean_size": 100.0}}}]}